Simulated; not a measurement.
{"property": "local vibrational modes of a defect", "host": "α-quartz SiO₂", "formula": "SiO2", "defect": "C on a site of O paired with an interstitial Cu", "symbol": "C_O–Cu_i", "charge": "-1", "space_group_of_the_host": "P3_221", "series": ["Local modes of C on a site of O paired with another defect, in α-quartz SiO₂", "Local modes of C_O–Cu_i in α-quartz SiO₂, by charge", "Local modes of C_O–Cu_i(-1) across hosts"], "method": "Every value is calculated by DFT, and not measured, in the plane-wave PAW program VASP 6.6.1, and is in the meta-GGA r²SCAN unless it's under another method's name. The cell has 72 sites, on the lattice of r²SCAN in our DFT code, with one mean-value k-point, a cutoff of 500 eV and the PAW files C_GW_new, Cu_GW, O_GW_new and Si. Its charge has a uniform background, and its forces no correction for that. Each run began with a rough one in PBEsol, from neutral atoms, whose mismatch in charge can set off a BRMIX warning there. The form and spin that it starts from were the lowest at this charge in HSE06, in a search of many sites, shapes and spins in our DFT code, on an earlier build, in which this charge is stable for some Fermi levels. That leaves out states whose carrier spreads into the host's bands. Such a search misses a lower form in about 4% of cases. r²SCAN relaxed that start, and moved the light atom (C#1) by ±0.02 Å along three axes. The other force constants began as the perfect supercell's in r²SCAN, with guessed springs for new bonds. Those that a local mode needs were then calculated, by further moves along it, until at least 95% of it lay along calculated moves. That analysis is by our own code. To compare methods, the screened hybrid HSE06 and the GGAs PBEsol and RPBE were each set to relax the defect in that cell, and to move one light atom there along its stiffest axis. All keep that one lattice. Each method's own would change its values. There is no dispersion term, spin–orbit coupling, temperature or zero-point expansion of the lattice.", "lab_check": "For modes of heavier atoms, r²SCAN passed a check against 45 measured lines in semiconductors, with none in an oxide. It found no mode for one. Its harmonic values of the rest were 2.0% off on average and 9% at worst, and its changes between defects in one host were 8% off, with the right sign in 269 of the 270 that were over 3%. HSE06 was about 2% off, and PBEsol and RPBE 3 to 4% too low. Over both H and heavier atoms, 45 isotope shifts were 4.6% off. Most of the measured lines were read in abstracts, reviews and tables, and no mode in a gap of the host's bands was among them.", "known_error": "In 95 defects in oxides, nitrides and other crystals with wide gaps, a cell of about twice this size changed local modes by 0.5% on average and 2.6% at most, but for one that relaxed otherwise. A 2×2×2 k-mesh changed those of about 120 defects by 0.2% on average and 3% at most. Harder PAW files at 950 eV changed 115 defects' modes by 0.5% on average and 7% at most. Moving every atom changed three defects' by at most 0.2%. A mode near a band's edge can count as local in one cell and not in another, and one can be missed if it's weakly localised, above all in a gap, or if it lies mostly on a displaced neighbour. Under 1,000 cm⁻¹ HSE06's values, which come from its forces, are now and then rough. ", "definitions": "A local mode here lies outside the perfect crystal's phonon bands (over 1% above their top, or in a gap and 2.5% clear of them), and has at least 30% of its kinetic energy on the light atoms and their neighbours. The defect's other atoms may have modes of their own, which are given apart, and only where they were calculated and lie over 2% above the bands. The point group is that of the atoms within about 3 Å of the defect, to 0.05 Å. Modes that it makes degenerate are given as one, at their mean, since the cell's shape and its k-points can split them, and can lower the point group too. Wavenumbers are harmonic unless they're called anharmonic, and are for each element's commonest isotope. Whether a mode shows in infrared absorption or Raman scattering isn't calculated. A light atom's force constants and own wavenumbers are with every other atom held, along its three principal axes, and aren't lines of a spectrum. Its quartiles are those of the wavenumbers among which its kinetic energy along that axis is shared once all atoms move. Inside the host's bands these are rough, since they rest mostly on the perfect crystal's force constants, and are no sharp lines. A small v is a vacancy.", "notes": ["In the run with a net spin of 2 μB the energy stopped changing before the density was self-consistent, so that energy is rough."], "structure_in_r²SCAN": {"shape": "One Si lies between the sites, with 3 O at 1.63 to 1.72 Å and 1 C at 1.74 Å. One C lies 0.46 Å from a 2-fold site of O, with 3 Si at 1.74 to 1.75 Å. One Cu lies between the sites, with 2 O at 1.79 to 1.88 Å. A 4-fold site of Si is empty, 1.45 Å from the Si, 3.18 Å from the C and 1.57 Å from the Cu.", "point_group": "C1", "atoms_Å": {"C#1": "0.000 0.000 0.000", "Si#2": "0.419 1.229 1.158", "Si#3": "-0.904 0.348 -1.456", "Si#4": "0.625 -1.568 0.460", "Cu#5": "-0.223 3.598 2.295"}, "largest_force_left_eV/Å": 0.009}, "electrons_in_r²SCAN": {"net_spin_μB": 0, "least_gap_within_one_spin_at_the_k_point_eV": 3.75, "energies_of_other_net_spins_above_it_unrelaxed_eV": {"2 μB": 3.92}}, "top_of_the_host's_phonon_bands_in_r²SCAN": "1226 cm⁻¹, from the force constants of a perfect cell of 144 sites. Those lack the long-range field of the longest longitudinal optical waves, which may lie higher, or in a gap. Without that field a gap among the optical bands can also close, and a mode in it then isn't listed.", "local_modes": "In r²SCAN none was found about C#1, whose motion is shared among the host's own modes, or only weakly localised.", "light_atoms_in_r²SCAN": [{"atom": "C#1", "neighbours_Å": {"Si#2": 1.74, "Si#3": 1.75, "Si#4": 1.75}, "principal_axes": [{"axis": "-0.52 0.34 -0.78", "force_constant_eV/Å²": 48.6, "own_wavenumber_cm⁻¹": 1050, "quartiles_cm⁻¹": [1090, 1110, 1150]}, {"axis": "-0.02 -0.92 -0.39", "force_constant_eV/Å²": 41.8, "own_wavenumber_cm⁻¹": 974, "quartiles_cm⁻¹": [1030, 1060, 1070]}, {"axis": "0.85 0.19 -0.49", "force_constant_eV/Å²": 6.86, "own_wavenumber_cm⁻¹": 394, "quartiles_cm⁻¹": [250, 410, 470]}]}], "own_wavenumber_of_C#1_along_its_stiffest_axis": {"by_method_cm⁻¹": {"r²SCAN": 1050, "HSE06": 1057, "PBEsol": 1030, "RPBE": 1030}, "methods'_range_as_%_of_their_mean": 2.7}, "bonds_by_method_Å": {"mean from C#1 to Si#2, Si#3 and Si#4": {"r²SCAN": 1.746, "HSE06": 1.745, "PBEsol": 1.752, "RPBE": 1.753}}, "host_crystal": {"primitive_cell_Å": ["4.9192 0.0000 0.0000", "-2.4596 4.2602 0.0000", "0.0000 0.0000 5.4160"], "supercell_matrices": {"72 sites": [[-1, -2, -1], [1, 2, -1], [2, 0, -1]]}}, "run_times": ["r²SCAN relaxation, force constants and local modes, in VASP, in the small cell (73 atoms): 2,281 s on 16 vCPUs (Intel Xeon).", "HSE06 relaxation and displacements, in VASP, in the small cell (73 atoms): 4,411 s on 16 vCPUs (AMD EPYC).", "PBEsol relaxation and displacements, in VASP, in the small cell (73 atoms): 444 s on 16 vCPUs (AMD EPYC).", "RPBE relaxation and displacements, in VASP, in the small cell (73 atoms): 382 s on 16 vCPUs (Intel Xeon).", "r²SCAN single point at another spin, in VASP, in the small cell (73 atoms): 207 s on 16 vCPUs (AMD EPYC)."]}